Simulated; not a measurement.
{"material": "amorphous Si₉₄Y₆ oxynitride with 9% N", "family": "silicate, aluminate and oxynitride glasses", "design": {"Al": 0, "Mg": 0, "Sr": 0, "La": 0, "Y": 6, "Sc": 0, "Ta": 0, "Ti": 0, "nitrogen": 9}, "nominal_atomic_percent": {"Si": 32.58, "Y": 2.08, "O": 59.46, "N": 5.88}, "method": "One small cell of this glass, which a learned potential quenched from the melt. r²SCAN in the DFT code relaxed the atoms without spin, in a cell whose volume the potential had set, and HSE06 was run on the result. A gap lies between a cell's highest filled and lowest empty levels at Γ, so tail and defect states count. The formation energy is from the elements' crystals and O₂ and N₂ molecules, with no correction. The quench is many orders of magnitude faster than any real melt's, and the glass has no hydrogen or pores, so a deposited film may be denser or lighter. This composition may crystallise, unmix or lose nitrogen when it is really melted.", "check_against_measurements": "None of these values has been checked against measurements.", "atoms_in_the_cell": {"N": 5, "O": 46, "Si": 26, "Y": 1}, "shows_crystalline_order": false, "formation_energy_ev_per_atom": -2.729, "r2scan_gap_ev": 5.166, "hse06_gap_ev": 6.268, "relaxation": {"converged": true, "steps": 4, "energy_change_ev": -0.062, "largest_force_left_ev_per_angstrom": 0.054}, "structure_from_the_learned_potential": {"cubic_cell_side_angstrom": 10.38, "positions_angstrom": {"N": [[6.511, 5.691, 5.1], [9.875, 1.393, 7.276], [8.37, 1.724, 5.273], [4.476, 0.362, 1.859], [4.853, 5.114, 2.715]], "O": [[7.897, 3.872, 10.076], [5.152, 6.111, 7.516], [1.942, 10.328, 0.856], [9.43, 5.948, 5.263], [5.034, 8.044, 5.789], [1.417, 5.857, 6.608], [2.226, 1.2, 7.687], [2.758, 9.243, 8.964], [6.322, 8.951, 3.023], [7.253, 3.767, 3.501], [0.332, 9.95, 9.188], [1.458, 2.291, 5.41], [5.706, 3.705, 8.466], [8.034, 8.59, 8.744], [8.469, 0.402, 9.951], [6.032, 9.869, 10.099], [2.226, 9.49, 3.24], [0.921, 7.679, 4.706], [6.733, 1.175, 3.176], [4.495, 10.246, 7.226], [2.151, 4.282, 3.602], [2.263, 1.655, 2.932], [0.222, 10.203, 4.974], [2.649, 9.324, 5.76], [9.142, 2.267, 2.643], [7.237, 6.39, 2.584], [3.273, 4.477, 8.036], [1.401, 5.719, 9.255], [5.237, 7.364, 1.251], [3.953, 3.103, 4.538], [10.146, 7.777, 7.103], [2.794, 6.135, 1.204], [8.406, 9.497, 6.313], [8.281, 4.121, 6.656], [7.755, 8.414, 0.925], [3.978, 1.049, 9.58], [3.877, 5.778, 5.14], [7.505, 2.072, 8.099], [6.115, 2.048, 0.149], [4.751, 5.336, 10.144], [0.013, 2.19, 9.899], [1.113, 7.874, 0.265], [0.222, 5.419, 1.147], [0.918, 3.573, 7.662], [7.77, 6.836, 6.999], [4.786, 10.368, 4.574]], "Si": [[5.16, 6.429, 5.917], [3.371, 0.243, 8.33], [1.485, 9.191, 4.644], [8.587, 8.195, 7.305], [5.597, 0.032, 3.165], [8.387, 2.515, 6.816], [6.654, 7.784, 1.945], [4.275, 9.467, 5.819], [7.588, 9.419, 10.034], [0.308, 6.784, 5.905], [5.148, 0.748, 0.273], [2.754, 0.269, 2.209], [2.379, 2.722, 4.137], [1.535, 9.296, 10.05], [3.728, 4.671, 3.965], [9.828, 0.906, 9.182], [1.352, 6.263, 0.418], [9.327, 0.37, 5.816], [1.744, 4.942, 7.907], [1.126, 2.13, 7.005], [4.719, 4.951, 8.567], [7.997, 5.592, 5.978], [7.892, 2.233, 3.628], [6.825, 2.948, 9.353], [4.399, 5.96, 1.224], [6.476, 5.198, 3.43]], "Y": [[9.576, 3.552, 0.961]]}}, "structure_relaxed_by_dft": {"cubic_cell_side_angstrom": 10.38, "positions_angstrom": {"N": [[6.512, 5.69, 5.094], [9.869, 1.407, 7.289], [8.374, 1.728, 5.28], [4.468, 0.356, 1.856], [4.852, 5.117, 2.715]], "O": [[7.886, 3.86, 10.11], [5.159, 6.1, 7.512], [1.934, 10.353, 0.842], [9.44, 5.942, 5.271], [5.023, 8.026, 5.779], [1.436, 5.868, 6.609], [2.226, 1.197, 7.671], [2.746, 9.24, 8.953], [6.324, 8.948, 3.009], [7.241, 3.766, 3.506], [0.325, 9.946, 9.181], [1.473, 2.31, 5.411], [5.715, 3.7, 8.469], [8.03, 8.581, 8.743], [8.468, 0.4, 9.961], [6.028, 9.858, 10.108], [2.212, 9.493, 3.232], [0.922, 7.676, 4.702], [6.731, 1.168, 3.182], [4.493, 10.229, 7.214], [2.152, 4.283, 3.586], [2.26, 1.665, 2.927], [0.22, 10.203, 4.991], [2.645, 9.319, 5.751], [9.141, 2.269, 2.659], [7.238, 6.382, 2.579], [3.286, 4.472, 8.03], [1.415, 5.731, 9.264], [5.24, 7.368, 1.251], [3.959, 3.099, 4.522], [10.135, 7.764, 7.097], [2.799, 6.158, 1.216], [8.409, 9.513, 6.337], [8.276, 4.123, 6.65], [7.763, 8.403, 0.917], [3.981, 1.042, 9.559], [3.872, 5.75, 5.147], [7.514, 2.081, 8.109], [6.107, 2.033, 0.152], [4.747, 5.345, 10.142], [0.02, 2.184, 9.906], [1.115, 7.885, 0.271], [0.239, 5.437, 1.171], [0.927, 3.593, 7.657], [7.755, 6.837, 6.989], [4.777, 10.354, 4.563]], "Si": [[5.153, 6.412, 5.918], [3.364, 0.227, 8.315], [1.478, 9.191, 4.64], [8.581, 8.19, 7.306], [5.599, 0.023, 3.161], [8.387, 2.52, 6.823], [6.66, 7.776, 1.934], [4.267, 9.451, 5.807], [7.586, 9.417, 10.037], [0.314, 6.782, 5.906], [5.141, 0.739, 0.263], [2.74, 0.276, 2.205], [2.39, 2.728, 4.133], [1.533, 9.302, 10.044], [3.727, 4.66, 3.954], [9.822, 0.914, 9.195], [1.353, 6.273, 0.435], [9.332, 0.376, 5.838], [1.764, 4.961, 7.914], [1.13, 2.147, 6.998], [4.728, 4.945, 8.575], [8.001, 5.595, 5.97], [7.888, 2.235, 3.622], [6.828, 2.947, 9.373], [4.396, 5.975, 1.221], [6.47, 5.198, 3.424]], "Y": [[9.588, 3.565, 0.97]]}}, "run_times": ["a learned potential's quench at 7 K/ps in LAMMPS, 4 melts to a run, 4 runs (401 atoms): 2,824 to 4,465 s each on 4 vCPUs (AMD EPYC, Intel Xeon).", "a learned potential's quench of 6 small cells in LAMMPS (81 atoms): 265 s on 4 vCPUs (AMD EPYC).", "r²SCAN relaxation, 6 runs (78 to 81 atoms): 20 to 216 s each on 16 vCPUs (AMD EPYC, Intel Xeon).", "r²SCAN single point, 6 runs (78 to 81 atoms): 8 to 12 s each on 16 vCPUs (Intel Xeon).", "HSE06 single point, 6 runs (78 to 81 atoms): 22 to 42 s each on 16 vCPUs (AMD EPYC, Intel Xeon)."]}